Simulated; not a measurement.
{"formula": "Pd6Ag5S", "space_group": "Immm", "property": "Bader charges", "method": {"name": "r²SCAN, with Bader's analysis of the density", "program": "our DFT code", "known_error": "In our tests on over 100 crystals, our DFT code's and VASP's mean charges of an element differed by 0.01 e in the median, and by about 0.3 e at most, in perchlorates, where our DFT code's match a calculation with all the electrons."}, "notes": ["Sites are numbered by element in the order of the structure's list, and are given only where an element's atoms differ by 0.05 e or more.", "A Bader charge is not an oxidation state: in a salt it's usually smaller, and in an alloy it also counts how the atoms share the space.", "Our own script averages the atoms' charges, and gives any maximum of the density on a bond between two like atoms of a non-metal or metalloid to those atoms.", "Electrons between the atoms, as in an electride, count as an atom's unless the density has a maximum there."], "structure": {"cell": {"a": 4.377, "b": 6.941, "c": 12.532}, "sites": [["Pd", "4g", 0, 0.2972, 0], ["Pd", "8l", 0, 0.2151, 0.3501], ["Ag", "2b", 0, 0.5, 0.5], ["Ag", "4i", 0, 0, 0.1525], ["Ag", "4j", 0.5, 0, 0.2975], ["S", "2c", 0.5, 0.5, 0]], "relaxed_in": "r²SCAN", "starting_structure": "a guess, made by putting other elements into a known structure and scaling its cell"}, "values": {"mean_charges_e": {"Pd": -0.03, "Ag": 0.1, "S": -0.34}, "charges_of_unlike_sites_e": {"Pd1": 0.01, "Pd2": -0.05}, "mean_basin_volumes_Å3": {"Pd": 16.0, "Ag": 16.1, "S": 13.7}}, "ground_state": {"method": "r²SCAN", "program": "our DFT code", "energy_above_hull_meV_per_atom": 48, "magnetic_order": "none"}, "run_times": {"this_property": ["Our DFT code, r²SCAN single point with Bader charges (12 atoms, 480 k-points): 7 s on 16 vCPUs (AMD EPYC)."]}}